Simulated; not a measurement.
{"formula": "Ca2AuGeSi2", "space_group": "Fmmm", "property": "plasma frequency and Fermi velocity", "method": {"name": "r²SCAN", "program": "The DFT code and BoltzTraP2 26.3.1", "known_error": "In our tests on 28 metals, its plasma frequencies missed the measured ones by 13% in the median and were mostly too high, most of all in the magnets Fe and FeSn, at 1.7 and 2.6 times the measured."}, "notes": ["BoltzTraP2 interpolated the bands from 152 irreducible k-points. The sums over the Fermi surface are at 300 K, without spin–orbit coupling. The plasma frequency is Drude's, unscreened. All electrons are taken to have one mean free path λ, which isn't calculated. Correlations that make electrons heavier are left out."], "structure": {"cell": {"a": 8.305, "b": 8.708, "c": 14.371}, "sites": [["Ca", "8f", 0.25, 0.25, 0.25], ["Ca", "8h", 0, 0.2476, 0], ["Au", "8i", 0, 0, 0.3378], ["Ge", "8i", 0, 0, 0.1631], ["Si", "16n", 0.2513, 0, 0.4195]], "relaxed_in": "r²SCAN", "starting_structure": "a guess, made by putting other elements into a known structure and scaling its cell"}, "values": {"plasma_frequency_eV": 2.07, "rms_fermi_velocity_1e5_m_per_s": 5.59, "resistivity_times_mean_free_path_1e-16_ohm_m2": 65.4, "lowest_plasma_frequency_eV": 1.66, "highest_plasma_frequency_eV": 2.52, "resistivity_times_mean_free_path_along_best_axis_1e-16_ohm_m2": 45.8, "resistivity_times_mean_free_path_along_worst_axis_1e-16_ohm_m2": 105}, "ground_state": {"method": "r²SCAN", "program": "dft", "energy_above_hull_meV_per_atom": 0, "magnetic_order": "none"}, "notes_on_the_results": {"notes": ["The plasma frequency is 2.52 eV along a, 1.92 along c and 1.66 along b, with a root mean square of 2.07. On their own k-mesh, these sums have 0.11 states per eV and atom at the Fermi level.", "The resistivity times λ is 45.8 × 10⁻¹⁶ Ω m² along a, 68.8 along c and 105 along b, with a harmonic mean of 65.4."]}, "run_times": {"this_property": ["r²SCAN single point with band energies, 3 runs (12 atoms, 192 k-points): from 12 s (bands at 62 k-points) to 24 s (bands at 320 k-points) on 16 vCPUs (AMD EPYC), summing to 48 s.", "BoltzTraP2, band interpolation and Boltzmann transport, 2 runs (12 atoms, 5 bands): 4 s (62 irreducible k-points) and 4 s (152 irreducible k-points) on 4 vCPUs (AMD EPYC).", "Together these used 13 vCPU-minutes."]}}